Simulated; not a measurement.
{"material": "Fd-3m ScNi₂(111) on R-3c NaNO₃(0001)", "family": "metals on semiconductors and insulators", "design": {"substrate": "NaNO3", "film": "ScNi2", "fit": 1}, "method": "One abrupt interface between two stoichiometric slabs in vacuum, at 0 K, with the film strained to the substrate. Indices are on the axes of each space group's standard setting. Each crystal was relaxed beforehand in r²SCAN+rVV10 in VASP. The learned potential PET-MAD ranked its faces and endings, and with D3 chose the arrangement, and but for magnetic metals and some other magnets set the film's thinning and inner displacements and each slab's far face, which DFT holds as they are. r²SCAN+rVV10 in our DFT code (PAW, 480 eV, dipole correction) relaxed up to 6 Å on each side of the interface, and the same atoms of each slab alone, for up to three pairs of endings. The values are those of the pair with the highest work of separation less the cost of its two cuts, which is the potential's less what the bare slabs gain in DFT. Band edges are those of the unstrained bulk crystals in HSE06, plus any spin–orbit shift from r²SCAN in VASP, lined up by the atoms' potentials in each slab's middle, and followed to the interface along any field there.", "check_against_measurements": {"summary": "The barriers were compared with published measurements on 249 pairs, whatever face was measured and with a pair's two barriers related by its measured gap, and were 0.45 eV off for electrons and 0.53 for holes (root mean square), with the largest misses on wide gaps. Their differences between two substrates under one metal beat predicting none, though for electrons only narrowly without the gaps of over 5 eV, but those between two metals on one substrate didn't: they were 0.44 eV off against 0.38, though 70% of those measured at 0.2 eV or more had the right sign. The works were compared with those of 62 pairs, mostly from liquid drops on ceramics or glass and then raised by 28% (the median by which the solid metals' calculated surface energies exceed their liquids' measured surface tensions), and were 0.76 J/m² too high on average, most of all on nitrides, SiC and diamond, and their differences were worse than predicting none (1.04 against 0.54 J/m²). The dipole is unchecked. Where two metals' barriers were calculated to differ by 0.65 eV or more, the measured difference was typically a third of that, so a ranking of metals is the calculation's, and may not hold in real contacts. The 25 electron barriers that were calculated at 0.6 eV or less, with 1.5 eV or more for holes, were 0.5 eV too low on average. About a fifth of the library was added after this comparison: most of its magnets, ordered alloys and semimetals, every crystal of over 24 atoms, and those with Pr, Nd or a noble gas. Eleven electron barriers with those metals, seven of them Cr's, were then 0.77 eV off, or 0.43 without Cr on BN, which was 2.2 eV too low. Three more were stopped unfinished.", "properties": {"electron barrier": {"bar": "missed, with an error in a change of substrate of 0.63 eV, against a bar of 0.40 and 1.31 for predicting no change", "least_change_taken_as_resolved": "0.65 eV"}, "hole barrier": {"bar": "missed, with an error in a change of substrate of 0.80 eV, against a bar of 0.40 and 1.71 for predicting no change", "least_change_taken_as_resolved": "0.8 eV"}}, "failed": {"a barrier's change between two metals on one substrate": "an error of 0.44 eV, against a bar of 0.40 and 0.38 for predicting no change", "work of separation": "an error in a change of 1.04 J/m², against a bar of 0.45 and 0.54 for predicting no change"}}, "known_limit": "Against measurements of liquid metals on crystals with a gap, this method's works of separation did worse than predicting no change. They are those of ideal, clean faces, and can be many times the measured ones, above all on diamond, SiC and nitrides. Our DFT code often warns that a k-mesh, which is shifted off Γ, lacks the crystal's symmetry. For 107 bulk crystals with that warning, the HSE06 gaps were within 0.1 eV of VASP's. Its effect on the slabs is untested.", "warnings": ["Nothing tests how far the two crystals would react in time, or whether this interface could be grown. Other faces, endings or oxygen contents can give very different values."], "caution": "Some of these results are doubtful; see the notes after them.", "substrate": {"formula": "NaNO3", "space_group": "R-3c", "lattice_lengths_A": [5.034, 5.034, 15.959], "face": "(0001)", "cells_in_the_ending": 2, "outer_planes_before_relaxing": "NO₃, Na₂ at 1.3 Å, N₂O₆ at 2.7 Å", "on_the_relaxed_bare_face": "each element's outermost atom lies at a depth of 0.0 Å for O, 0.1 Å for N and 1.1 Å for Na", "hse06_gap_eV": 5.13, "r2scan_rvv10_gap_without_spin_orbit_coupling_eV": 3.61, "spin_orbit_coupling_included": false, "bare_ionisation_energy_eV": 8.17, "bare_electron_affinity_eV": 3.04}, "film": {"formula": "ScNi2", "space_group": "Fd-3m", "lattice_lengths_A": [6.838, 6.838, 6.838], "face": "(111)", "cells_in_the_ending": 1, "outer_planes_before_relaxing": "Sc, Ni at 0.5 Å, Sc at 1.0 Å, Ni₃ at 2.5 Å", "on_the_relaxed_bare_face": "each element's outermost atom lies at a depth of 0.0 Å for Sc and 0.4 Å for Ni", "note": "The lattice lengths are the unstrained crystal's, and the bare levels the strained film's.", "bare_work_function_eV": 3.78}, "fit": "2 cells of ScNi₂(111) on 2 of NaNO₃(0001), with [10-1] along [11-20], in 43.9 Å² and 106 atoms; the film is strained by +4.1% and +4.1% in the plane and −2.7% along its normal", "values": {"electron_barrier_eV": 0.86, "hole_barrier_eV": 4.28, "work_of_separation_J_per_m2": 6.58, "shortest_distance_across_A": 1.81, "interface_dipole_eV": -0.11}, "standard_errors": {}, "definitions": {"electron_barrier_eV": "The substrate's conduction edge less the Fermi level.", "hole_barrier_eV": "The Fermi level less the substrate's valence edge.", "work_of_separation_J_per_m2": "The energy to part the interface into two relaxed slabs, with the film still strained.", "shortest_distance_across_A": "The shortest distance between an atom of the substrate and one of the film.", "interface_dipole_eV": "How far joining raises the film's levels against the substrate's, from where a common vacuum level puts them."}, "search": ["the learned potential PET-MAD, with D3's dispersion, relaxed 48 placings of 3 pairs of endings, and has a work of separation of 4.53 J/m² for this one", "NaNO₃(0001) is made neutral by a partly filled outer plane, and ends, before relaxing and in 2 cells of its face, in NO₃, Na₂ at 1.3 Å, N₂O₆ at 2.7 Å", "ScNi₂ ends, before relaxing and in one cell of its face, in Sc, Ni at 0.5 Å, Sc at 1.0 Å, Ni₃ at 2.5 Å"], "other_endings": [], "bonding": "shortest distance across 1.81 Å (Ni–N, the film's atom first); contacts within 1.17 times their covalent radii and 0.7 Å of both atoms' shortest: Ni–N 4.6 per nm² at 1.81–1.88 Å, Ni–O 6.8 per nm² at 1.83–2.12 Å, Sc–O 25.1 per nm² at 1.95–2.24 Å, Sc–N 9.1 per nm² at 2.14–2.50 Å", "structure": {"cell_A": [[-2.517, 4.36, 0.0], [-7.552, -4.36, 0.0], [0.0, 0.0, 43.2]], "symbols": "N O O O Na Na N O O O N O O O Na Na N O O O N O O O Na Na N O O O N O O O Na Na N O O O N O O O Na Na N O O O N O O O Na Na N O O O N O O O Na Na N O O O Ni Ni Ni Sc Ni Sc Ni Ni Ni Sc Ni Sc Ni Ni Ni Sc Ni Sc Ni Ni Ni Sc Ni Sc Ni Ni Ni Sc Ni Sc Ni Ni Ni Sc Ni Sc", "substrate_atoms": 70, "positions_from_the_learned_potential_A": [[-7.54, 1.29, 6.91], [-7.87, 0.08, 6.88], [-6.34, 1.61, 6.84], [-5.92, -2.2, 7.04], [-5.25, -0.16, 7.92], [-7.33, -4.16, 8.12], [-7.57, -1.44, 9.57], [-6.96, -0.35, 9.6], [-8.81, -1.46, 9.4], [-6.95, -2.51, 9.7], [-2.52, -1.42, 9.24], [-1.89, -0.34, 9.07], [-3.75, -1.39, 9.43], [-4.42, 1.85, 9.23], [-2.55, 1.4, 10.69], [-4.98, -2.84, 10.87], [-5.0, 0.01, 12.18], [-5.65, -1.06, 12.23], [-3.75, -0.01, 12.13], [-5.61, 1.1, 12.15], [-0.03, -0.01, 12.12], [-3.17, 3.27, 12.05], [-8.85, 0.0, 12.15], [-0.67, 1.07, 12.16], [-2.52, -1.45, 13.52], [-7.55, -1.45, 13.52], [-5.03, -2.91, 14.85], [-4.41, -1.82, 14.85], [-6.29, -2.91, 14.85], [-6.92, 0.36, 14.85], [-2.52, 1.45, 14.85], [-1.89, 2.54, 14.85], [-3.78, 1.45, 14.85], [-1.89, 0.36, 14.85], [-0.0, -0.0, 16.18], [-5.03, -0.0, 16.18], [-2.52, -1.45, 17.51], [-5.66, 1.82, 17.51], [-3.78, 2.91, 17.51], [-3.15, -0.36, 17.51], [-7.55, -1.45, 17.51], [-8.18, -2.54, 17.51], [-6.29, -1.45, 17.51], [-8.18, -0.36, 17.51], [-2.52, 1.45, 18.84], [-5.03, -2.91, 18.84], [-4.93, -0.04, 20.45], [-4.08, 0.87, 20.6], [-6.15, 0.25, 20.41], [-4.56, -1.23, 20.39], [-7.54, -4.29, 20.3], [-6.77, -3.31, 20.37], [-1.22, 0.24, 20.34], [-2.04, 3.27, 20.23], [-7.6, -1.34, 21.33], [-4.95, 2.91, 21.22], [-2.53, 1.76, 23.21], [-2.96, 0.69, 23.8], [-1.3, 1.88, 23.03], [-3.33, 2.64, 22.87], [-5.14, -2.59, 23.37], [-7.7, 0.55, 23.13], [-4.19, -2.12, 24.1], [-6.0, -1.8, 22.95], [-7.42, -4.14, 23.99], [-5.39, 0.17, 24.05], [-2.38, 3.08, 26.0], [-6.43, -0.02, 26.1], [-3.85, 2.74, 25.67], [-6.66, -2.76, 25.72], [-8.49, -0.49, 36.36], [-7.2, -2.72, 36.35], [-0.87, -0.49, 36.35], [-2.16, 1.67, 35.3], [-7.2, -1.23, 34.56], [-7.2, -4.14, 34.16], [-5.93, -1.96, 32.69], [-7.2, 0.23, 32.69], [-8.47, -1.96, 32.68], [-7.15, -4.12, 31.19], [-2.19, 1.67, 30.78], [-7.18, -1.23, 30.1], [-0.88, 0.99, 28.92], [-2.14, 3.18, 28.93], [-5.93, -3.33, 28.86], [-7.73, -1.46, 26.82], [-7.24, -4.12, 27.01], [-2.74, 1.03, 26.0], [-3.45, -0.49, 36.36], [-4.68, 1.64, 36.35], [-5.91, -0.49, 36.35], [-4.68, -2.69, 35.3], [-2.17, -1.23, 34.56], [-4.68, 0.22, 34.16], [-3.41, 2.4, 32.69], [-2.16, 0.23, 32.69], [-3.43, -1.96, 32.68], [-4.7, 0.19, 31.22], [-4.68, -2.7, 30.8], [-4.65, 3.12, 30.46], [-5.84, 0.98, 28.98], [-4.52, -1.26, 28.92], [-3.33, 0.87, 28.79], [-4.42, 3.0, 27.62], [-4.81, 0.08, 27.04], [-4.79, -2.63, 26.41]], "relaxed_positions_A": [[-7.54, 1.29, 6.91], [-7.87, 0.08, 6.88], [-6.34, 1.61, 6.84], [-5.92, -2.2, 7.04], [-5.25, -0.16, 7.92], [-7.33, -4.16, 8.12], [-7.57, -1.44, 9.57], [-6.96, -0.35, 9.6], [-8.81, -1.46, 9.4], [-6.95, -2.51, 9.7], [-2.52, -1.42, 9.24], [-1.89, -0.34, 9.07], [-3.75, -1.39, 9.43], [-4.42, 1.85, 9.23], [-2.55, 1.4, 10.69], [-4.98, -2.84, 10.87], [-5.0, 0.01, 12.18], [-5.65, -1.06, 12.23], [-3.75, -0.01, 12.13], [-5.61, 1.1, 12.15], [-0.03, -0.01, 12.12], [-3.17, 3.27, 12.05], [-8.85, 0.0, 12.15], [-0.67, 1.07, 12.16], [-2.52, -1.45, 13.52], [-7.55, -1.45, 13.52], [-5.03, -2.91, 14.85], [-4.41, -1.82, 14.85], [-6.29, -2.91, 14.85], [-6.92, 0.36, 14.85], [-2.52, 1.45, 14.85], [-1.89, 2.54, 14.85], [-3.78, 1.45, 14.85], [-1.89, 0.36, 14.85], [0.0, 0.0, 16.18], [-5.03, 0.0, 16.18], [-2.52, -1.45, 17.51], [-5.66, 1.82, 17.51], [-3.78, 2.91, 17.51], [-3.15, -0.36, 17.51], [-7.55, -1.45, 17.51], [-8.18, -2.54, 17.51], [-6.29, -1.45, 17.51], [-8.18, -0.36, 17.51], [-2.52, 1.45, 18.84], [-5.03, -2.91, 18.84], [-5.12, -0.02, 20.25], [-4.57, 1.11, 20.29], [-6.37, -0.11, 20.2], [-4.41, -1.06, 20.27], [-7.58, -4.34, 20.13], [-6.99, -3.23, 20.22], [-1.28, -0.03, 20.14], [-1.88, 3.33, 20.05], [-7.96, -1.66, 21.71], [-5.03, 3.12, 21.66], [-2.69, 1.69, 22.48], [-3.03, 0.58, 23.14], [-0.8, 2.22, 24.37], [-3.21, 2.75, 23.1], [-4.94, -2.78, 22.98], [-7.51, 0.35, 22.81], [-3.9, -2.28, 23.51], [-5.9, -2.04, 22.71], [-7.16, -4.02, 23.83], [-5.19, -0.02, 23.74], [-2.04, 2.84, 26.78], [-6.0, -0.23, 25.84], [-4.57, 1.98, 25.72], [-5.95, -3.03, 25.54], [-7.96, -0.47, 36.13], [-6.67, -2.71, 36.13], [-0.34, -0.47, 36.13], [-1.63, 1.69, 35.07], [-6.67, -1.22, 34.33], [-6.67, -4.12, 33.94], [-5.4, -1.95, 32.46], [-6.67, 0.25, 32.46], [-7.94, -1.95, 32.46], [-6.62, -4.13, 31.0], [-1.65, 1.71, 30.58], [-6.64, -1.24, 29.8], [-0.35, 0.87, 28.8], [-1.65, 3.03, 28.6], [-5.4, -3.43, 28.73], [-7.41, -1.66, 26.01], [-6.63, -4.12, 26.84], [-2.62, 1.78, 24.98], [-2.93, -0.47, 36.13], [-4.15, 1.65, 36.13], [-5.38, -0.47, 36.13], [-4.15, -2.67, 35.07], [-1.64, -1.22, 34.33], [-4.15, 0.24, 33.94], [-2.89, 2.41, 32.46], [-1.64, 0.25, 32.46], [-2.9, -1.95, 32.46], [-4.16, 0.19, 30.99], [-4.16, -2.65, 30.58], [-4.13, 3.12, 30.16], [-5.33, 0.96, 28.79], [-4.06, -1.28, 28.64], [-2.86, 0.85, 28.65], [-4.11, 3.23, 27.18], [-4.32, 0.18, 26.81], [-4.1, -2.72, 26.18]], "largest_force_eV_per_A": 0.06}, "notes_on_the_results": {"warnings": ["NaNO₃'s bare levels, and so the dipole, are those of its partly filled plane, and may be far from a real surface's. So may the line-up, where the crystals hardly bond.", "The joined cell has rearranged, moving an atom of O in NaNO₃ by 3.5 Å and an atom of Sc in ScNi₂ by 1.6 Å, and another search could end elsewhere.", "The crystals have begun to react or mix, and the values include that. These atoms have lost at least half of their shortest bonds to their own crystal, and are bonded to the other: 2 O of NaNO₃ (from N to Sc), 1 N of NaNO₃ (from O to Ni), 2 O of NaNO₃ (from N to Ni) and 1 Sc of ScNi₂ (from Ni to O)."]}, "run_times": ["structure search with the learned potential PET-MAD and D3 (106 atoms): 560 s on 16 vCPUs (AMD EPYC).", "r²SCAN+rVV10 potentials and edges of a bulk crystal in our DFT code (10 atoms): 6 s on 16 vCPUs (AMD EPYC).", "HSE06 band edges of a bulk crystal in our DFT code (10 atoms): 7 s on 16 vCPUs (AMD EPYC).", "r²SCAN+rVV10 relaxation of a slab in our DFT code, 4 runs (36 to 106 atoms): 64 to 1,197 s each on 16 vCPUs (AMD EPYC, Intel Xeon).", "r²SCAN+rVV10 single point of a slab in our DFT code, 3 runs (36 to 106 atoms): 23 to 157 s each on 16 vCPUs (AMD EPYC)."]}